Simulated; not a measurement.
{"formula": "TaPtSe5", "space_group": "Cmcm", "property": "orbital make-up of the electronic states", "method": {"name": "r²SCAN+rVV10, with Löwdin's projections of the states", "program": "our DFT code", "known_error": "In our tests on 61 crystals, our DFT code and VASP agreed within 0.05 eV on a centre and 1 point on a share nine times in ten, but another choice of orbitals often changes a share by 10 to 60% of itself, and typically moves a centre by 0.1 eV, or by 0.3 for an early metal's d and 0.7 for a metal's p."}, "notes": ["Our DFT code projects the states on free atoms' orbitals, made orthogonal by Löwdin's method, and our own script averages over energy, so counts and shares are approximate.", "A shell's centre is the mean energy of the middle 80% of its filled states, over all its element's atoms, and its marks are the means around their 10% and 90% points. Its count includes its share of the bonds, so a formally empty shell has one too.", "Energies are from the Fermi level, and states are counted down to −12 eV, or −17 for Ta 5d and Se 4p. A shell may have gaps between its marks, so its centre is a mean and needn't be a level. Weight in a distant band can pull a mark far out, and the centre too.", "Densities of states are of both spins, and are converged to about 5%, except beside narrow peaks and in dips. Those at the Fermi level are averaged over about 0.1 eV, so beside a steep edge they take in its tail.", "The rest of the states lies in shells that aren't named, such as most elements' outer s, or in no orbital, as between the atoms. Most metals' empty p shells aren't projected on, so their neighbours' counts and shares take in part of that weight.", "These states are calculated without spin–orbit coupling, which would split Pt 5d, Se 4p and Ta 5d."], "values": {"filled_shells": {"Pt 5d": {"electrons_per_atom": 8.5, "centre_eV": -3.83, "lower_mark_eV": -5.8, "upper_mark_eV": -1.5}, "Ta 5d": {"electrons_per_atom": 3.7, "centre_eV": null, "lower_mark_eV": null, "upper_mark_eV": -1.2}, "Se 4p": {"electrons_per_atom": 4.3, "centre_eV": -3.16, "lower_mark_eV": -5.9, "upper_mark_eV": -0.9}}, "states_at_the_fermi_level_per_eV_per_atom": 0.2, "mean_states_per_eV_per_atom_in_ranges_from_the_fermi_level": {"−1.5 to 0 eV": 0.61, "−0.3 to 0 eV": 0.25, "0 to 0.3 eV": 0.16, "0 to 1.5 eV": 0.21}, "shares_at_the_fermi_level_percent": {"Se 4p": 83, "Pt 5d": 8, "Ta 5d": 4, "the rest": 5}, "states_at_the_fermi_level_per_eV_per_atom_of_its_element": {"Pt 5d": 0.11, "Ta 5d": 0.053, "Se 4p": 0.23}}, "structure": {"cell": {"a": 3.51, "b": 12.692, "c": 14.294}, "sites": [["Pt", "4a", 0, 0, 0], ["Ta", "4c", 0, 0.4947, 0.25], ["Se", "4c", 0, 0.8418, 0.25], ["Se", "8f", 0, 0.1027, 0.1483], ["Se", "8f", 0, 0.3923, 0.0809]], "relaxed_in": "r²SCAN+rVV10", "starting_structure": "a guess, made by putting other elements into another crystal's structure, and relaxing or resizing it with learned potentials"}, "ground_state": {"method": "r²SCAN+rVV10", "program": "our DFT code", "energy_above_hull_meV_per_atom": 24, "magnetic_order": "none"}, "notes_on_the_results": {"notes": ["Part of Ta 5d lies far down, among the s bands, which pull its lower mark down to −9.9 eV, and can pull its centre too, which comes out at −3.34 eV, so neither is given as a value.", "Within 1.5 eV of the Fermi level the density of states, per eV and atom and averaged over about 0.1 eV, is highest (1.03) at the lower end of that range. Within 1.5 eV of the Fermi level it is lowest (0.14) at +0.20 eV."]}, "run_times": {"this_property": ["Our DFT code, r²SCAN+rVV10 single point with density of states (14 atoms, 363 k-points, 1,805-point k-mesh for the density of states): 1.7 min on 16 vCPUs (Intel Xeon)."]}}